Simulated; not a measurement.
{"material": "amorphous Si₆₆C₃₄ at 1.514 g/cm³", "nominal_atomic_percent": {"C": 34.0, "Si": 66.0}, "how_its_cells_were_made": "Learned potentials, and not DFT, cooled six melts of 100 to 160 atoms. What became of them is those potentials' outcome in so small a cell, and needn't hold for a real film.", "remarks": ["Some of these results are doubtful; see the notes after them."], "no_result": "Its thermal conductivity was to be calculated by the theory of Allen and Feldman, in r²SCAN+rVV10 by the DFT code. Our mean needs 3 amorphous cells with a value, and it had 0.", "notes_on_the_results": {"remarks": ["2 of the 6 melts ended with crystallites or stacked layers, and are left out.", "At this density 4 of the 6 melts ended with a large hole, or with no network that runs through the cell in all three directions, and are left out."]}}